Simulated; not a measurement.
{"material": "P2₁/m HfSe₃(101) on Pbca ZnAs(010)", "family": "junctions of semiconductors and insulators", "design": {"substrate": "ZnAs", "film": "HfSe3", "fit": 1}, "method": "One abrupt interface between two stoichiometric slabs in vacuum, at 0 K, with the film strained to the substrate. Indices are on the axes of each space group's standard setting. Each crystal was relaxed beforehand in r²SCAN+rVV10 in VASP. The learned potential PET-MAD ranked its faces and endings, and with D3 chose the arrangement, and but for magnetic metals and some other magnets set the film's thinning and inner displacements and each slab's far face, which DFT holds as they are. r²SCAN+rVV10 in our DFT code (PAW, 480 eV, dipole correction) relaxed up to 6 Å on each side of the interface, and the same atoms of each slab alone, for up to three pairs of endings. The values are those of the pair with the highest work of separation less the cost of its two cuts, which is the potential's less what the bare slabs gain in DFT. Band edges are those of the unstrained bulk crystals in HSE06, plus any spin–orbit shift, lined up by the atoms' potentials in each slab's middle, and followed to the interface along any field there. The spin–orbit shifts of ZnAs and HfSe₃ are from r²SCAN in VASP.", "check_against_measurements": {"summary": "The valence offsets were compared with published measurements on 103 pairs, whatever face was measured, and the conduction offsets on 40, many of them derived from measured gaps. They were 0.91 and 0.93 eV off (root mean square). Half of the valence offsets were within 0.38 eV, but 19 missed by over 1 eV, and the worst by 3.9 eV. Sorted afterwards, those with a face that is said to be made neutral by a partly filled plane, or with a warning of a field, did no better than predicting no change, and those with a gap of over 6 eV were about 1.2 eV off. The work and the dipole are unchecked. About a fifth of the library was added after this comparison: most of its magnets, ordered alloys and semimetals, every crystal of over 24 atoms, and those with Pr, Nd or a noble gas.", "properties": {"valence offset": {"bar": "missed, with a mean error in a change of 0.92 eV, against a bar of 0.35 and 1.76 for predicting no change", "least_change_taken_as_resolved": "0.95 eV"}, "conduction offset": {"bar": "missed, with a mean error in a change of 0.70 eV, against a bar of 0.35 and 1.42 for predicting no change", "least_change_taken_as_resolved": "0.95 eV"}}}, "warnings": ["Nothing tests how far the two crystals would react in time, or whether this interface could be grown. Other faces, endings or oxygen contents can give very different values."], "caution": "Some of these results are doubtful; see the notes after them.", "substrate": {"formula": "ZnAs", "space_group": "Pbca", "lattice_lengths_A": [5.661, 7.215, 7.531], "face": "(010)", "cells_in_the_ending": 1, "outer_planes_before_relaxing": "Zn₂, As₂ at 0.3 Å, As₂ at 1.4 Å, Zn₂ at 1.7 Å", "on_the_relaxed_bare_face": "each element's outermost atom lies at a depth of 0.0 Å for As and 0.7 Å for Zn", "hse06_gap_eV": 0.91, "r2scan_rvv10_gap_without_spin_orbit_coupling_eV": 0.78, "spin_orbit_coupling_included": true, "bare_ionisation_energy_eV": 4.87, "bare_electron_affinity_eV": 3.96}, "film": {"formula": "HfSe3", "space_group": "P2_1/m", "lattice_lengths_A": [5.377, 3.723, 9.495], "face": "(101)", "cells_in_the_ending": 1, "outer_planes_before_relaxing": "Se₂, HfSe at 1.4 Å, HfSe at 1.9 Å", "on_the_relaxed_bare_face": "each element's outermost atom lies at a depth of 0.0 Å for Se and 1.5 Å for Hf", "note": "The lattice lengths are the unstrained crystal's, and the bare levels the strained film's.", "hse06_gap_eV": 0.81, "r2scan_rvv10_gap_without_spin_orbit_coupling_eV": 0.45, "spin_orbit_coupling_included": true, "bare_ionisation_energy_eV": 5.49, "bare_electron_affinity_eV": 4.68}, "fit": "2 cells of HfSe₃(101) on 2 of ZnAs(010), with [010] along [001], in 85.3 Å² and 192 atoms; the film is strained by +1.1% and −1.6% in the plane and +0.4% along its normal", "values": {"valence_offset_eV": 0.16, "conduction_offset_eV": 0.06, "work_of_separation_J_per_m2": 0.61, "shortest_distance_across_A": 2.43, "interface_dipole_eV": 0.77, "alignment": "between types I and II, as the two conduction edges are nearly level"}, "standard_errors": {}, "definitions": {"valence_offset_eV": "The film's valence edge less the substrate's.", "conduction_offset_eV": "The film's conduction edge less the substrate's.", "work_of_separation_J_per_m2": "The energy to part the interface into two relaxed slabs, with the film still strained.", "shortest_distance_across_A": "The shortest distance between an atom of the substrate and one of the film.", "interface_dipole_eV": "How far joining raises the film's levels against the substrate's, from where a common vacuum level puts them."}, "search": ["the learned potential PET-MAD, with D3's dispersion, relaxed 32 placings of 2 pairs of endings, and has a work of separation of 0.60 J/m² for this one", "ZnAs ends, before relaxing and in one cell of its face, in Zn₂, As₂ at 0.3 Å, As₂ at 1.4 Å, Zn₂ at 1.7 Å", "HfSe₃ ends, before relaxing and in one cell of its face, in Se₂, HfSe at 1.4 Å, HfSe at 1.9 Å"], "other_endings": ["in the same DFT with HfSe₃ ending in Se, HfSe at 1.9 Å (the cut goes through a plane of Se₂, and leaves it partly filled, with Se), which ranks 0.37 J/m² behind: valence offset −0.09 eV, conduction offset −0.19 eV, dipole +0.42 eV and work of separation 0.29 J/m², with a bare ionisation energy of 5.38 eV for HfSe₃ and Se–Zn nearest across (its joined cell's furthest atom, of Se, moved 1.03 Å)"], "bonding": "shortest distance across 2.43 Å (Se–Zn, the film's atom first); contacts within 1.17 times their covalent radii and 0.7 Å of both atoms' shortest: Se–Zn 4.7 per nm² at 2.43–2.62 Å, Se–As 2.3 per nm² at 2.50–2.54 Å", "structure": {"cell_A": [[0.0, 7.531, 0.0], [-11.322, 0.0, 0.0], [0.0, 0.0, 60.48]], "symbols": "Zn Zn As As As As Zn Zn Zn Zn As As As As Zn Zn Zn Zn As As As As Zn Zn Zn Zn As As As As Zn Zn Zn Zn As As As As Zn Zn Zn Zn As As As As Zn Zn Zn Zn As As As As Zn Zn Zn Zn As As As As Zn Zn Zn Zn As As As As Zn Zn Zn Zn As As As As Zn Zn Zn Zn As As As As Zn Zn Zn Zn As As As As Zn Zn Zn Zn As As As As Zn Zn Zn Zn As As As As Zn Zn Se Se Se Hf Hf Se Se Se Se Se Se Hf Hf Se Se Se Se Se Se Hf Hf Se Se Se Se Se Se Hf Hf Se Se Se Se Se Se Hf Hf Se Se Se Se Se Se Hf Hf Se Se Se Se Se Se Hf Hf Se Se Se Se Se Se Hf Hf Se Se Se Se Se Se Hf Hf Se Se Se Se Se Se Hf Hf Se Se Se", "substrate_atoms": 112, "positions_from_the_learned_potential_A": [[-5.25, 6.59, 7.86], [-2.42, 4.71, 7.86], [-3.63, 0.74, 7.18], [-0.8, 3.02, 7.18], [-2.04, 6.97, 8.52], [-4.87, 4.32, 8.52], [-0.06, 1.32, 8.81], [-2.89, 2.43, 8.81], [-3.01, 6.54, 10.75], [-0.18, 4.75, 10.74], [-4.87, 0.77, 11.05], [-2.04, 3.0, 11.05], [-0.78, 6.77, 12.1], [-3.61, 4.53, 12.1], [-2.61, 1.0, 12.4], [-5.44, 2.76, 12.4], [-5.44, 6.53, 14.33], [-2.61, 4.77, 14.33], [-3.61, 0.76, 14.64], [-0.78, 3.0, 14.64], [-2.05, 6.77, 15.7], [-4.88, 4.53, 15.7], [-0.22, 1.0, 16.01], [-3.05, 2.76, 16.01], [-3.05, 6.53, 17.94], [-0.22, 4.77, 17.94], [-4.88, 0.76, 18.24], [-2.05, 3.0, 18.24], [-0.78, 6.77, 19.31], [-3.61, 4.53, 19.31], [-2.61, 1.0, 19.61], [-5.44, 2.76, 19.61], [-5.44, 6.53, 21.55], [-2.61, 4.77, 21.55], [-3.61, 0.76, 21.85], [-0.78, 3.0, 21.85], [-2.05, 6.77, 22.92], [-4.88, 4.53, 22.92], [-0.22, 1.0, 23.22], [-3.05, 2.76, 23.22], [-3.05, 6.53, 25.16], [-0.22, 4.77, 25.16], [-4.88, 0.76, 25.46], [-2.05, 3.0, 25.46], [-0.81, 6.79, 26.51], [-3.62, 4.53, 26.49], [-2.67, 1.01, 26.87], [-5.48, 2.76, 26.81], [-5.69, 6.44, 28.77], [-2.54, 4.81, 28.66], [-3.7, 0.68, 29.12], [-0.72, 3.14, 29.01], [-1.94, 6.82, 30.09], [-4.73, 4.49, 29.94], [-0.13, 1.12, 30.3], [-2.93, 2.71, 30.18], [-10.91, 6.59, 7.86], [-8.08, 4.71, 7.86], [-9.29, 0.74, 7.18], [-6.46, 3.02, 7.18], [-7.71, 6.97, 8.52], [-10.53, 4.32, 8.52], [-5.72, 1.32, 8.81], [-8.55, 2.43, 8.81], [-8.67, 6.54, 10.75], [-5.85, 4.75, 10.74], [-10.53, 0.77, 11.05], [-7.7, 3.0, 11.05], [-6.44, 6.77, 12.1], [-9.27, 4.53, 12.1], [-8.27, 1.0, 12.4], [-11.1, 2.76, 12.4], [-11.1, 6.53, 14.33], [-8.27, 4.77, 14.33], [-9.27, 0.76, 14.64], [-6.44, 3.0, 14.64], [-7.71, 6.77, 15.7], [-10.54, 4.53, 15.7], [-5.88, 1.0, 16.01], [-8.71, 2.76, 16.01], [-8.71, 6.53, 17.94], [-5.88, 4.77, 17.94], [-10.54, 0.76, 18.24], [-7.71, 3.0, 18.24], [-6.44, 6.77, 19.31], [-9.27, 4.53, 19.31], [-8.27, 1.0, 19.61], [-11.1, 2.76, 19.61], [-11.1, 6.53, 21.55], [-8.27, 4.77, 21.55], [-9.27, 0.76, 21.85], [-6.44, 3.0, 21.85], [-7.71, 6.77, 22.92], [-10.54, 4.53, 22.92], [-5.88, 1.0, 23.22], [-8.71, 2.76, 23.22], [-8.71, 6.53, 25.16], [-5.88, 4.77, 25.16], [-10.54, 0.76, 25.46], [-7.71, 3.0, 25.46], [-6.45, 6.76, 26.49], [-9.27, 4.53, 26.51], [-8.27, 0.99, 26.78], [-11.1, 2.78, 26.78], [-10.93, 6.46, 28.6], [-8.35, 4.84, 28.79], [-9.19, 0.65, 29.01], [-6.48, 3.07, 29.05], [-7.78, 6.69, 30.33], [-10.62, 4.69, 30.24], [-6.15, 0.97, 30.12], [-9.1, 2.77, 30.2], [-1.02, 2.58, 53.3], [-3.95, 4.46, 53.07], [-7.36, 4.46, 52.18], [-5.35, 2.58, 51.82], [-1.62, 4.46, 51.42], [-10.95, 2.57, 51.4], [-3.18, 2.58, 50.2], [-6.29, 4.46, 50.07], [-9.23, 2.6, 48.81], [-0.87, 4.45, 48.6], [-4.46, 4.49, 47.51], [-2.48, 2.56, 47.47], [-9.86, 4.47, 46.94], [-7.88, 2.56, 46.88], [-0.15, 2.58, 45.82], [-3.1, 4.43, 45.58], [-6.18, 2.61, 44.4], [-9.15, 4.46, 44.17], [-1.42, 4.49, 43.09], [-10.76, 2.56, 43.05], [-6.82, 4.47, 42.52], [-4.84, 2.56, 42.46], [-8.43, 2.58, 41.4], [-0.06, 4.43, 41.16], [-3.14, 2.61, 39.98], [-6.11, 4.46, 39.75], [-9.71, 4.49, 38.67], [-7.72, 2.56, 38.63], [-3.78, 4.47, 38.1], [-1.8, 2.56, 38.04], [-5.37, 2.57, 36.99], [-8.31, 4.43, 36.73], [-0.11, 2.53, 35.49], [-3.06, 4.51, 35.23], [-6.73, 4.45, 34.58], [-4.76, 2.67, 34.25], [-0.66, 4.23, 33.62], [-10.39, 2.12, 32.4], [-2.47, 2.55, 32.56], [-5.59, 4.52, 32.27], [-1.02, 6.34, 53.3], [-3.95, 0.69, 53.07], [-7.36, 0.7, 52.18], [-5.35, 6.34, 51.82], [-1.62, 0.69, 51.42], [-10.95, 6.34, 51.4], [-3.18, 6.34, 50.2], [-6.29, 0.7, 50.07], [-9.23, 6.36, 48.81], [-0.87, 0.69, 48.6], [-4.46, 0.72, 47.51], [-2.48, 6.33, 47.47], [-9.86, 0.71, 46.94], [-7.88, 6.32, 46.88], [-0.15, 6.34, 45.82], [-3.1, 0.66, 45.58], [-6.18, 6.38, 44.4], [-9.15, 0.69, 44.17], [-1.42, 0.72, 43.09], [-10.76, 6.33, 43.05], [-6.82, 0.71, 42.52], [-4.84, 6.32, 42.46], [-8.43, 6.34, 41.4], [-0.06, 0.66, 41.16], [-3.14, 6.38, 39.98], [-6.11, 0.69, 39.75], [-9.71, 0.72, 38.67], [-7.72, 6.33, 38.63], [-3.78, 0.71, 38.1], [-1.8, 6.32, 38.04], [-5.39, 6.36, 36.99], [-8.33, 0.67, 36.76], [-11.3, 6.21, 35.41], [-3.15, 0.66, 35.29], [-6.8, 0.71, 34.12], [-4.83, 6.29, 34.23], [-0.76, 0.65, 33.81], [-10.12, 6.15, 33.35], [-2.33, 6.26, 32.49], [-5.2, 0.78, 32.4]], "relaxed_positions_A": [[-5.25, 6.59, 7.86], [-2.42, 4.71, 7.86], [-3.63, 0.74, 7.18], [-0.8, 3.02, 7.18], [-2.04, 6.97, 8.52], [-4.87, 4.32, 8.52], [-0.06, 1.32, 8.81], [-2.89, 2.43, 8.81], [-3.01, 6.54, 10.75], [-0.18, 4.75, 10.74], [-4.87, 0.77, 11.05], [-2.04, 3.0, 11.05], [-0.78, 6.77, 12.1], [-3.61, 4.53, 12.1], [-2.61, 1.0, 12.4], [-5.44, 2.76, 12.4], [-5.44, 6.53, 14.33], [-2.61, 4.77, 14.33], [-3.61, 0.76, 14.64], [-0.78, 3.0, 14.64], [-2.05, 6.77, 15.7], [-4.88, 4.53, 15.7], [-0.22, 1.0, 16.01], [-3.05, 2.76, 16.01], [-3.05, 6.53, 17.94], [-0.22, 4.77, 17.94], [-4.88, 0.76, 18.24], [-2.05, 3.0, 18.24], [-0.78, 6.77, 19.31], [-3.61, 4.53, 19.31], [-2.61, 1.0, 19.61], [-5.44, 2.76, 19.61], [-5.44, 6.53, 21.55], [-2.61, 4.77, 21.55], [-3.61, 0.76, 21.85], [-0.78, 3.0, 21.85], [-2.05, 6.77, 22.92], [-4.88, 4.53, 22.92], [-0.22, 1.0, 23.22], [-3.05, 2.76, 23.22], [-3.05, 6.53, 25.16], [-0.22, 4.77, 25.16], [-4.88, 0.76, 25.46], [-2.05, 3.0, 25.46], [-0.8, 6.79, 26.52], [-3.61, 4.53, 26.49], [-2.66, 1.0, 26.88], [-5.47, 2.76, 26.83], [-5.69, 6.45, 28.81], [-2.56, 4.81, 28.68], [-3.69, 0.68, 29.14], [-0.72, 3.15, 29.01], [-1.92, 6.82, 30.12], [-4.71, 4.51, 29.99], [-0.18, 1.15, 30.37], [-2.94, 2.72, 30.24], [-10.91, 6.59, 7.86], [-8.08, 4.71, 7.86], [-9.29, 0.74, 7.18], [-6.46, 3.02, 7.18], [-7.71, 6.97, 8.52], [-10.53, 4.32, 8.52], [-5.72, 1.32, 8.81], [-8.55, 2.43, 8.81], [-8.67, 6.54, 10.75], [-5.85, 4.75, 10.74], [-10.53, 0.77, 11.05], [-7.7, 3.0, 11.05], [-6.44, 6.77, 12.1], [-9.27, 4.53, 12.1], [-8.27, 1.0, 12.4], [-11.1, 2.76, 12.4], [-11.1, 6.53, 14.33], [-8.27, 4.77, 14.33], [-9.27, 0.76, 14.64], [-6.44, 3.0, 14.64], [-7.71, 6.77, 15.7], [-10.54, 4.53, 15.7], [-5.88, 1.0, 16.01], [-8.71, 2.76, 16.01], [-8.71, 6.53, 17.94], [-5.88, 4.77, 17.94], [-10.54, 0.76, 18.24], [-7.71, 3.0, 18.24], [-6.44, 6.77, 19.31], [-9.27, 4.53, 19.31], [-8.27, 1.0, 19.61], [-11.1, 2.76, 19.61], [-11.1, 6.53, 21.55], [-8.27, 4.77, 21.55], [-9.27, 0.76, 21.85], [-6.44, 3.0, 21.85], [-7.71, 6.77, 22.92], [-10.54, 4.53, 22.92], [-5.88, 1.0, 23.22], [-8.71, 2.76, 23.22], [-8.71, 6.53, 25.16], [-5.88, 4.77, 25.16], [-10.54, 0.76, 25.46], [-7.71, 3.0, 25.46], [-6.44, 6.76, 26.5], [-9.26, 4.53, 26.53], [-8.25, 1.0, 26.78], [-11.09, 2.78, 26.79], [-10.92, 6.47, 28.63], [-8.33, 4.83, 28.84], [-9.21, 0.69, 29.0], [-6.46, 3.1, 29.07], [-7.78, 6.74, 30.32], [-10.61, 4.68, 30.25], [-6.12, 1.0, 30.19], [-9.07, 2.75, 30.26], [-1.06, 2.57, 53.37], [-3.99, 4.45, 53.14], [-7.4, 4.45, 52.24], [-5.39, 2.57, 51.89], [-1.66, 4.45, 51.49], [-10.99, 2.56, 51.47], [-3.21, 2.56, 50.27], [-6.33, 4.45, 50.14], [-9.27, 2.59, 48.88], [-0.9, 4.44, 48.67], [-4.5, 4.48, 47.58], [-2.51, 2.55, 47.54], [-9.9, 4.46, 47.01], [-7.91, 2.55, 46.95], [-0.18, 2.57, 45.89], [-3.14, 4.41, 45.65], [-6.22, 2.6, 44.47], [-9.19, 4.45, 44.24], [-1.46, 4.48, 43.16], [-10.8, 2.55, 43.12], [-6.86, 4.46, 42.59], [-4.87, 2.55, 42.53], [-8.47, 2.57, 41.47], [-0.1, 4.41, 41.23], [-3.18, 2.6, 40.05], [-6.15, 4.45, 39.82], [-9.74, 4.48, 38.74], [-7.76, 2.55, 38.7], [-3.82, 4.46, 38.17], [-1.83, 2.55, 38.11], [-5.41, 2.56, 37.05], [-8.38, 4.42, 36.78], [-0.15, 2.51, 35.53], [-3.09, 4.5, 35.28], [-6.76, 4.43, 34.64], [-4.8, 2.64, 34.32], [-0.72, 4.22, 33.71], [-10.4, 2.09, 32.42], [-2.49, 2.53, 32.62], [-5.65, 4.49, 32.34], [-1.06, 6.33, 53.37], [-3.99, 0.68, 53.14], [-7.4, 0.69, 52.24], [-5.39, 6.33, 51.89], [-1.66, 0.68, 51.49], [-10.99, 6.33, 51.47], [-3.21, 6.33, 50.27], [-6.33, 0.69, 50.14], [-9.27, 6.35, 48.88], [-0.9, 0.68, 48.67], [-4.5, 0.71, 47.58], [-2.51, 6.32, 47.54], [-9.9, 0.7, 47.01], [-7.91, 6.31, 46.95], [-0.18, 6.33, 45.89], [-3.14, 0.65, 45.65], [-6.22, 6.37, 44.47], [-9.19, 0.68, 44.24], [-1.46, 0.71, 43.16], [-10.8, 6.32, 43.12], [-6.86, 0.7, 42.59], [-4.87, 6.31, 42.53], [-8.47, 6.33, 41.47], [-0.1, 0.65, 41.23], [-3.18, 6.37, 40.05], [-6.15, 0.68, 39.82], [-9.74, 0.71, 38.74], [-7.76, 6.32, 38.7], [-3.82, 0.7, 38.17], [-1.83, 6.31, 38.11], [-5.43, 6.35, 37.05], [-8.36, 0.66, 36.82], [-11.34, 6.21, 35.47], [-3.17, 0.65, 35.34], [-6.83, 0.71, 34.19], [-4.88, 6.28, 34.32], [-0.78, 0.63, 33.82], [-10.14, 6.12, 33.41], [-2.37, 6.27, 32.52], [-5.21, 0.73, 32.45]], "largest_force_eV_per_A": 0.023}, "notes_on_the_results": {"warnings": ["The joined cell has rearranged, moving an atom of Se in HfSe₃ by 1.4 Å, and another search could end elsewhere.", "The comparison with measurements had no search of the whole zone, and took every spin–orbit shift from r²SCAN, so it doesn't test how the edges of ZnAs are found here."]}, "run_times": ["structure search with the learned potential PET-MAD and D3 (192 atoms): 336 s on 16 vCPUs (AMD EPYC).", "r²SCAN+rVV10 potentials and edges of a bulk crystal in our DFT code, 2 runs (8 to 16 atoms): 6 to 7 s each on 16 vCPUs (AMD EPYC).", "HSE06 band edges of a bulk crystal in our DFT code, 2 runs (8 to 16 atoms): 13 to 15 s each on 16 vCPUs (AMD EPYC).", "r²SCAN+rVV10 relaxation of a slab in our DFT code, 5 runs (80 to 192 atoms): 105 to 2,020 s each on 16 vCPUs (Intel Xeon).", "r²SCAN+rVV10 single point of a slab in our DFT code, 5 runs (80 to 192 atoms): 98 to 584 s each on 16 vCPUs (Intel Xeon).", "HSE06 band edges of ZnAs, at listed points and over the zone, in our DFT code (16 atoms): 15 s on 16 vCPUs (AMD EPYC).", "HSE06 band edges of HfSe₃, at listed points and over the zone, in our DFT code (8 atoms): 24 s on 16 vCPUs (AMD EPYC)."]}